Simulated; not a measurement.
{"reaction": "MoH2Cp2 + SiF2 → MoH(SiHF2)Cp2", "what": "Insertion in the gas: SiF2 inserts into the Mo–H bond.", "abbreviations": {"Cp": "cyclopentadienyl, C5H5"}, "about": "One reaction of two uncharged molecules in the gas. The first is a precursor for atomic layer or chemical vapour deposition, a fragment of one or the product of its earlier exchanges, and the other a co-reactant, etchant, by-product or radical that it may meet. Such reactions run where doses overlap, and are only analogues of those on a surface. The reaction was listed by rule, so the same pair may react faster in another way, and its molecules may never have been made. Each is taken as a monomer, though some, such as BH3 and many of Al's, dimerise. Formulas show which atoms are joined, and no multiple bonds.", "method": {"program": "PySCF 2.15.1, in Gaussian basis sets with density fitting. Elements beyond Kr have scalar-relativistic core potentials, and lighter ones no relativity.", "search": "The learned potential OrbMol-v2 searched each molecule's shapes, conformers and spins. It sought the path from random guesses with the bonds half made, and by drawing the free molecules together, and followed each saddle down on both sides. Isomers of one complex are taken to interconvert freely.", "structures": "The lowest few forms of each molecule and the lowest path's saddles were relaxed in ωB97X-D3(BJ), in def2-TZVP with def2-SVP on C and H. So were that path's intermediates, and the reactants' complex and the deepest one where the potential binds them by over 34 kJ/mol, in one whole spin. That functional also gave the harmonic vibrations (by finite differences), the dipoles, the Mayer bond orders and the Hirshfeld charges, whose free atoms are spherical, spin-restricted Hartree–Fock ones.", "energies": "Single points on those structures in def2-TZVPD, with no counterpoise correction. ωB97M-V is the main method, and each molecule has the spin that is lowest in it. Open shells are unrestricted, and so is a singlet saddle, pair's complex or molecule with a partly filled d shell, where ωB97X-D3(BJ) finds that lower. Those states were tested for stability only in that functional, from which the others start. The d⁰ molecules of Cr, Ru and Os were tested too, unless a doubt says otherwise, but are taken as open shells only where all four functionals prefer that by 8 kJ/mol or more, since exact exchange favours it. Other singlet molecules are restricted and untested. r²SCAN has no exact exchange, and usually puts barriers too low. Spin–orbit coupling is left out, but for the levels of free O, OH and halogen atoms, which are from separate first-order PBE0 runs in our DFT code.", "thermal_terms": "Ideal gases at 1 bar, of rigid rotors with unscaled harmonic vibrations, each in one conformer. The entropy of modes under about 100 cm⁻¹ is damped by Grimme's formula. All the methods share these terms.", "rates": "Transition-state theory from the free reactants over each saddle, with Eckart's tunnelling. That is in series with their meeting, as hard spheres 5 Å across, and with the products' parting, by detailed balance with such a meeting (or for a single product, with its falling apart at kT/h). They're forward rates, in the limit of high pressure, with any complex in a steady state. An error of 10 kJ/mol changes one eightfold at 300 °C. The shared entropies' error can be tenfold too, and isn't in the spread."}, "known_errors": ["Against measurements on small molecules, ωB97M-V missed three of our five marks. Its reaction enthalpies are off by 7 kJ/mol on average (8%) in 27 cases with no transition metal, which passed, and by 20 (24%) in 14 with one, which missed. Its 16 rates of abstraction are off threefold on average, which passed. Its 12 other rates are off twentyfold, and their changes between like cases by 106%, which missed. The worst are its only two of transition metals: Ti(NMe2)4 with NH3 is ten million times too slow, for no known reason, and Fe(CO)4 with H2, which changes spin, 20,000 times too fast. Its 20 activation energies are off by 7 kJ/mol (42%), which missed. In that order CCSD(T), which lacks that Ti case, is off by 6%, 16%, elevenfold, eightfold and 21%. Four more cases have no calculated rate. Nearly all the rates are of silanes and germanes, and none is of Mo, W, Ru, Rh or Ir, nor of an exchange between centres, a silylation, an addition to an oxo or a transfer of O.", "In 47 random cases with a rate, most of them small, a separate search from other random starts gave one over ten times higher in 1 (2%), by 300,000 times, and over ten times lower in 2.", "DFT refines only the potential's lowest saddle for a stage, unless that fails. "], "molecules": {"MoH2Cp2": {"spin": "singlet", "reacting_bonds": ["Mo–H 1.67 Å, order 0.84"], "charges_e": ["Mo +0.35"], "dipole_D": 1.38, "symmetry_number": 2}, "SiF2": {"spin": "singlet", "dipole_D": 1.09, "symmetry_number": 2}, "MoH(SiHF2)Cp2": {"spin": "singlet", "reacting_bonds": ["Mo–Si 2.44 Å, order 0.92", "Si–H 1.49 Å, order 0.91"], "charges_e": ["Mo +0.32", "Si +0.27"], "dipole_D": 5.05, "symmetry_number": 1}}, "the_parted_bond_in_the_product": "Mo–H 3.38 Å, order 0.02", "reaction_enthalpy_at_298_K_kJ_mol": {"ωB97M-V": -188.9, "PW6B95-D3(BJ)": -202.6, "PBE0-D3(BJ)": -209.7, "r²SCAN-D4": -207.8, "range": "20.8 kJ/mol, 10% of their mean size", "signs": "agree"}, "of_which_zero_point_kJ_mol": 10.2, "reaction_entropy_at_298_K_J_mol_K": -170.6, "ωB97M-V_reaction_free_energy_at_1_bar_kJ_mol": {"100 °C": -124.7, "200 °C": -107.0, "300 °C": -89.4, "400 °C": -71.9}, "paths": [{"whole_spin": "singlet", "tries": 340, "path": "The lowest found. A lower one may exist.", "stages": [{"saddle_between": "an intermediate with both the old and the new bonds and the product, by descents in DFT", "imaginary_mode_cm-1": "429i", "enthalpy_over_the_free_reactants_at_298_K_kJ_mol": {"ωB97M-V": 30.8, "PW6B95-D3(BJ)": 13.0, "PBE0-D3(BJ)": 4.6, "r²SCAN-D4": -4.3, "range": "35.1 kJ/mol, 266% of their mean size", "signs": "differ"}, "of_which_zero_point_kJ_mol": 1.1, "entropy_at_298_K_J_mol_K": -165.1, "parting": ["Mo–H 2.64 Å, order 0.15"], "forming": ["Mo–Si 2.34 Å, order 0.98", "Si–H 1.51 Å, order 0.80"], "other_bonds_between_the_two": ["H–Si 1.80 Å, order 0.35"], "charge_on_the_first_reactants_atoms_e": 0.09, "structure_Å": "Mo 0.00 0.00 0.00; C 0.08 -1.95 1.27; H -0.49 -2.05 2.19; C 1.53 -2.13 1.16; H 2.22 -2.14 2.01; C 1.86 -2.13 -0.16; H 2.87 -2.15 -0.58; C 0.63 -2.00 -0.96; H 0.57 -2.16 -2.04; C -0.47 -2.13 -0.05; H -1.50 -2.39 -0.29; C 1.32 1.71 -0.85; H 1.49 1.86 -1.91; C 2.14 0.98 0.04; H 3.03 0.42 -0.23; C 1.57 1.04 1.35; H 1.97 0.57 2.24; C 0.42 1.87 1.27; H -0.22 2.14 2.11; C 0.25 2.28 -0.08; H -0.52 2.96 -0.45; H -1.86 -0.18 -1.87; H -1.40 0.12 1.00; F -3.55 -0.21 -0.06; Si -2.21 0.51 -0.57; F -2.73 2.00 -0.82"}], "lowest_complexes_found": [{"what": "the reactants' complex", "enthalpy_over_the_free_reactants_at_298_K_kJ_mol": {"ωB97M-V": -45.9, "PW6B95-D3(BJ)": -58.0, "PBE0-D3(BJ)": -61.5, "r²SCAN-D4": -59.4, "range": "15.6 kJ/mol, 28% of their mean size", "signs": "agree"}, "entropy_at_298_K_J_mol_K": -159.2, "parting": ["Mo–H 1.70 Å, order 0.69"], "forming": ["Mo–Si 3.13 Å, order 0.39", "Si–H 2.00 Å, order 0.19"], "charge_on_the_first_reactants_atoms_e": 0.29}]}], "rates": {"°C": [100, 200, 300, 400], "log10_rate_constant_cm3_per_molecule_and_s": {"ωB97M-V": [-19.4, -18.3, -17.6, -17.1], "PW6B95-D3(BJ)": [-16.9, -16.4, -16.0, -15.7], "PBE0-D3(BJ)": [-15.7, -15.5, -15.3, -15.1], "r²SCAN-D4": [-14.5, -14.5, -14.5, -14.4], "range": [4.9, 3.8, 3.1, 2.7]}, "ωB97M-V_log10_chance_per_collision": [-9.9, -8.9, -8.2, -7.7], "ωB97M-V_limited_at_300_°C_by": "a saddle", "ωB97M-V_tunnelling_factor_at_the_highest_saddle": [1.1, 1.1, 1.1, 1.0]}, "doubts": ["A single product has to lose its energy in collisions, so at a reactor's low pressure the rate can be far lower, or the product may fall apart in another way.", "Some of these results are doubtful; see the notes after them."], "notes_on_the_results": {"doubts": ["In DFT the singlet path stops at an intermediate, and the rest of the way wasn't followed, so a higher saddle may have been missed."]}, "run_times": ["search over shapes, conformers and spins, with the learned potential OrbMol-v2, 2 runs (3 to 23 atoms): 10 to 127 s each on 4 vCPUs (AMD EPYC, Intel Xeon).", "ωB97X-D3(BJ) relaxations and vibrations, and single points in four functionals, in PySCF (23 atoms): 2,501 s on 8 vCPUs (AMD EPYC).", "ωB97X-D3(BJ) relaxations and vibrations, and single points in four functionals, in PySCF (3 atoms): 40 s on 4 vCPUs (AMD EPYC).", "search over shapes, conformers and spins, with the learned potential OrbMol-v2 (26 atoms): 250 s on 16 vCPUs (AMD EPYC).", "ωB97X-D3(BJ) relaxations and vibrations, and single points in four functionals, in PySCF (26 atoms): 7,088 s on 16 vCPUs (AMD EPYC).", "search for a reaction's path, with the learned potential OrbMol-v2, 2 runs (26 atoms): 1,565 to 1,831 s each on 16 vCPUs (Intel Xeon).", "ωB97X-D3(BJ) saddle search and vibrations, and single points in four functionals, in PySCF (26 atoms): 7,635 s on 16 vCPUs (AMD EPYC).", "ωB97X-D3(BJ) relaxation of a complex, its vibrations, and single points in four functionals, in PySCF (26 atoms): 3,909 s on 16 vCPUs (AMD EPYC)."]}